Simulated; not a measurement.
{"property": "nucleation of a metal on a surface: a small cluster, flat against heaped", "metal": "Nb", "atoms": 3, "substrate": "bare Ge(100), with buckled dimers (p(2×2))", "series": ["Nb clusters on bare Ge(100), with buckled dimers (p(2×2)), by the number of atoms", "Clusters of 3 atoms on bare Ge(100), with buckled dimers (p(2×2)), by the metal", "Clusters of 3 Nb atoms, by the substrate"], "slab": "The slab was cut from the bulk crystal, with 7 atomic layers and an H-capped back. The lowest 2 layers and their H are held. Its cell has 72 atoms. The p(2×2) buckling stands in for the real face's closely related c(4×2).", "method": "Plane-wave PAW DFT, with a dipole correction, a 2×2 k-mesh shifted off Γ and 0.03 eV of Gaussian smearing, from which the energies are extrapolated to none. r²SCAN+rVV10 (cutoff 510 eV) chose the structures. PBEsol (510 eV) and rev-vdW-DF2 (510 eV) relaxed those again wherever they give a value, with no wider search. All are on r²SCAN+rVV10's lattice. In the DFT code each final energy had a search for lower electronic states with collinear spins, which doesn't try every magnetic order. There is no spin–orbit, zero-point or thermal term, and no vibrations were calculated. The free atom is in each method's lowest state, which needn't be the real atom's.", "search": "The learned potentials PET-MAD-S v1.6.0 and PET-OMat-S v1.0.0 (with D3) and a third one relaxed 370 random, grown and altered starts, and any that split or came within 4.3 Å of its periodic image was dropped. r²SCAN+rVV10 at 450 eV on a 1×1 k-mesh shifted off Γ began to relax 20 of their low structures, and went on with 6, of which 4 had the full settings. A potential also chose some of the relaxations' steps, but every structure here ends on DFT's own forces (at most 0.06 eV/Å, or 0.08 in the other relaxed methods).", "definitions": "A cluster is heaped if an atom sits on top of others, or stands over 1.2 Å above one and clearly further from the slab, so an upright one counts. Any other is called flat, and can be tilted, puckered or even three-dimensional. Either may be a saddle. One under which a bond of the slab has parted counts apart, as reacted. Reactions, alloying and defects weren't searched for. But for their difference, the energies are of the lower of flat and heaped, and a positive binding is a gain.", "known_errors": "This method missed our own marks against measurements. In r²SCAN+rVV10, dimers' binding on metals had a median error of 47% (0.09 eV; always guessing the measured median gives 34%), too strong in 6 of 14, with the right sign in 10 of 11 changes over 0.1 eV. Lone atoms' binding, nearly all on metals, had a median error of 26% (0.53 eV; always guessing the measured median gives 15%), too strong in 21 of 26, with the right sign in 48 of 62 changes over 0.1 eV. Whether the flat cluster of six is the lower gave the observed wetting in 50 of 59 pairs, and wrongly said 'wets' in 9 and 'does not wet' in 0, while guessing that metals alone are wetted gets 50. No nitride, silica or passivated face was among these. A search of twice the effort from another seed, on 25 random pairs of this sort, ended over 0.1 eV lower for 8 of 129 structures and as much higher for 1 (by at most 1.2 eV, or 11% of that one's binding against free atoms). It found 6 forms that the first hadn't, and missed 3. With a denser mesh (and a metal one layer thicker) or a wider sheet, the binding per atom of 12 clusters of four against free atoms moved by at most 0.09 eV (2%). Heaped less flat moved by at most 0.11 eV (10% of its mean size), but for one case whose new search missed the lowest heap, by 2.0 eV.", "doubts": ["Some of these results are doubtful; see the notes after them."], "note": "Its flat form's atoms differ in height by 1.8 Å, so that form isn't a level layer.", "energies_eV": {"heaped less flat, for the whole cluster (positive if flat is lower)": {"r²SCAN+rVV10": 0.15, "PBEsol": 0.06, "rev-vdW-DF2": 0.0}, "binding per atom, against lone adatoms": {"r²SCAN+rVV10": 0.01, "PBEsol": 0.18, "rev-vdW-DF2": 0.27}, "binding of the last atom, against a lone adatom": {"r²SCAN+rVV10": 0.57, "PBEsol": 0.85, "rev-vdW-DF2": 1.09}, "energy per atom over the bulk metal": {"r²SCAN+rVV10": 1.04, "PBEsol": 1.01, "rev-vdW-DF2": 0.95}, "binding per atom, against free atoms": {"r²SCAN+rVV10": 5.72, "PBEsol": 6.69, "rev-vdW-DF2": 6.39}}, "agreement_on_the_sign": {"heaped less flat, for the whole cluster (positive if flat is lower)": "too close to tell, as a value is within 0.05 eV of zero", "binding per atom, against lone adatoms": "too close to tell, as a value is within 0.04 eV of zero"}, "reacted_over_the_lowest_intact_in_r²SCAN+rVV10_eV": 0.03, "structures_in_r²SCAN+rVV10": {"surface_cell_ang": [[11.31, 0.0], [0.0, 11.31]], "flat": {"shape": "planar", "raised_atoms": 0, "distances_between_neighbours_ang": [2.59, 2.59, 3.32], "each_atom's_nearest_in_the_slab_ang": ["Ge 2.65, Ge 2.65, Ge 2.71", "Ge 2.66, Ge 2.66, Ge 2.69, Ge 2.85, Ge 2.85, Ge 2.88", "Ge 2.66, Ge 2.66, Ge 2.69, Ge 2.85, Ge 2.85, Ge 2.88"], "heights_over_the_clean_slab's_highest_atom_but_H_ang": [0.36, -1.48, -1.48], "largest_move_of_a_slab_atom_but_H_ang": 1.0, "bader_charge_e": 2.38, "atoms'_Hirshfeld_moments_muB": [0.1, 0.1, 0.1], "moment_of_the_cell_muB": 1.0, "highest_filled_and_lowest_empty_level_on_the_mesh_from_the_vacuum_eV": [-4.52, -4.29], "binding_within_the_cluster_lifted_off_and_frozen_eV": 5.37, "binding_of_that_frozen_cluster_to_the_slab_eV": 11.8, "distance_to_its_periodic_image_ang": 9.3, "atoms_from_its_middle_ang": ["Nb 0.35 -0.35 1.23", "Nb 1.00 1.35 -0.61", "Nb -1.35 -1.00 -0.61"], "nearest_slab_atoms_ang": ["Ge 2.94 -0.36 0.65", "Ge 0.36 -2.94 0.65", "Ge -0.48 0.48 -2.64", "Ge 1.24 -1.24 -1.18", "Ge -0.51 3.17 0.66", "Ge -3.17 0.51 0.66", "Ge -3.16 -2.69 -2.02", "Ge 2.69 3.16 -2.02", "Ge -1.79 1.79 -1.00", "Ge -1.60 -4.10 -0.61", "Ge 4.10 1.60 -0.61", "Ge 1.31 1.80 -3.69", "Ge -1.80 -1.31 -3.69", "Ge 1.16 4.60 -0.65", "Ge -4.60 -1.16 -0.65"]}, "heaped": {"shape": "planar", "raised_atoms": 1, "distances_between_neighbours_ang": [2.52, 2.52, 3.4], "each_atom's_nearest_in_the_slab_ang": ["Ge 2.67, Ge 2.71, Ge 2.72, Ge 2.76, Ge 2.77, Ge 2.82", "Ge 2.67, Ge 2.71, Ge 2.72, Ge 2.76, Ge 2.77, Ge 2.82", "Ge 2.99, Ge 2.99, Ge 3.02, Ge 3.02, Ge 3.12, Ge 3.15"], "heights_over_the_clean_slab's_highest_atom_but_H_ang": [-1.46, -1.46, 0.4], "largest_move_of_a_slab_atom_but_H_ang": 0.97, "bader_charge_e": 2.43, "atoms'_Hirshfeld_moments_muB": [0.0, 0.0, 0.0], "moment_of_the_cell_muB": 0.0, "work_function_eV": 4.58, "binding_within_the_cluster_lifted_off_and_frozen_eV": 5.51, "binding_of_that_frozen_cluster_to_the_slab_eV": 11.51, "distance_to_its_periodic_image_ang": 9.2, "atoms_from_its_middle_ang": ["Nb 1.21 1.20 -0.62", "Nb -1.20 -1.21 -0.62", "Nb -0.01 0.01 1.24"], "nearest_slab_atoms_ang": ["Ge 0.01 -0.01 -2.68", "Ge 0.40 -2.94 0.72", "Ge 2.94 -0.40 0.72", "Ge -0.40 2.93 0.72", "Ge -2.93 0.40 0.72", "Ge -1.50 1.50 -1.05", "Ge 1.52 -1.52 -1.05", "Ge -2.93 -2.94 -2.03", "Ge 2.94 2.93 -2.03", "Ge 1.36 4.33 -0.62", "Ge -4.33 -1.36 -0.61", "Ge -1.34 -4.35 -0.62", "Ge -1.58 -1.59 -3.72", "Ge 1.59 1.57 -3.72", "Ge 4.35 1.34 -0.62"]}, "reacted": {"shape": "planar", "distances_between_neighbours_ang": [2.54, 2.6, 2.66], "each_atom's_nearest_in_the_slab_ang": ["Ge 2.58, Ge 2.66, Ge 2.68, Ge 2.82, Ge 2.89", "Ge 2.55, Ge 2.69, Ge 2.71, Ge 2.85, Ge 2.87", "Ge 2.69, Ge 2.70, Ge 2.79, Ge 2.81, Ge 2.81, Ge 2.89"], "heights_over_the_clean_slab's_highest_atom_but_H_ang": [-0.67, -0.63, -2.45], "slab_bonds_parted": {"Ge–Ge": 2}, "largest_move_of_a_slab_atom_but_H_ang": 1.32, "bader_charge_e": 2.36, "atoms'_Hirshfeld_moments_muB": [0.0, 0.0, 0.3], "moment_of_the_cell_muB": 1.0, "highest_filled_and_lowest_empty_level_on_the_mesh_from_the_vacuum_eV": [-4.75, -4.45], "distance_to_its_periodic_image_ang": 9.5, "atoms_from_its_middle_ang": ["Nb -0.54 -1.28 0.58", "Nb 1.20 0.57 0.62", "Nb -0.66 0.70 -1.20"], "nearest_slab_atoms_ang": ["Ge 0.24 2.91 0.30", "Ge -2.90 -0.32 0.12", "Ge -0.87 -1.87 -1.99", "Ge 0.60 -3.36 -0.67", "Ge 1.92 0.95 -1.94", "Ge 3.38 -0.50 -0.59", "Ge 0.57 -0.49 -3.43", "Ge 2.12 -2.10 0.95", "Ge -1.42 1.32 1.52", "Ge -2.31 2.42 -3.22", "Ge -3.77 1.04 -1.80", "Ge -0.86 -4.44 1.11", "Ge -0.95 3.87 -1.75"]}}, "lone_adatom": {"binding_against_the_free_atom_eV": {"r²SCAN+rVV10": 5.71, "PBEsol": 6.51, "rev-vdW-DF2": 6.12}, "in_r²SCAN+rVV10": {"each_atom's_nearest_in_the_slab_ang": ["Ge 2.49, Ge 2.51, Ge 2.55, Ge 2.55, Ge 2.55, Ge 2.55"], "heights_over_the_clean_slab's_highest_atom_but_H_ang": [-0.29], "largest_move_of_a_slab_atom_but_H_ang": 0.74, "bader_charge_e": 1.01, "atoms'_Hirshfeld_moments_muB": [0.0], "moment_of_the_cell_muB": 1.0, "highest_filled_and_lowest_empty_level_on_the_mesh_from_the_vacuum_eV": [-4.97, -4.35]}}, "free_atom's_unpaired_electrons": {"r²SCAN+rVV10": 5.0, "PBEsol": 5.0, "rev-vdW-DF2": 5.0, "HSE06+D3(BJ)": 5.0}, "bulk_metal_cohesive_energy_eV": {"r²SCAN+rVV10": 6.76, "PBEsol": 7.7, "rev-vdW-DF2": 7.34}, "clean_slab_in_r²SCAN+rVV10": {"band_edges_from_the_vacuum_on_a_2x2_mesh_through_Gamma_eV": [-4.95, -4.65]}, "other_runs": "Those of the lone adatom, the clean slab and the other references are in this pair's record of two atoms, and each smaller cluster's in its own.", "notes_on_the_results": {"doubts": ["Under the lone adatom, a slab atom over 4.5 Å away moved by 0.5 Å, so its energy may include a change of the surface itself.", "Under the flat cluster of 2, a slab atom over 4.5 Å away moved by 1.0 Å, so its energy may include a change of the surface itself.", "Under the flat cluster, a slab atom over 4.5 Å away moved by 1.0 Å, so its energy may include a change of the surface itself.", "An atom of the flat cluster lies 1.5 Å below the slab's highest atom but H, and so in the surface or a hollow of it.", "Under the heaped cluster, a slab atom over 4.5 Å away moved by 1.0 Å, so its energy may include a change of the surface itself.", "An atom of the heaped cluster lies 1.5 Å below the slab's highest atom but H, and so in the surface or a hollow of it.", "The lone adatom is only metastable. A separate search found one that stretches or opens a bond of the surface, and is more strongly bound by 0.41 eV in r²SCAN+rVV10 (7% of its binding).", "With 2 Nb a reacted structure lies lower in r²SCAN+rVV10, so the intact ones that the energies use are only metastable.", "The program questioned the state or energy of the flat cluster in PBEsol (unconfirmed_state), the free atom in PBEsol (fractionally_occupied_shell) and the free atom in rev-vdW-DF2 (fractionally_occupied_shell)."]}, "run_times": ["relaxations with a learned potential, and not DFT, 4 runs (75 atoms): 1 to 28 s each on one shared H100.", "search for a cluster's structures on the learned potential PET-MAD-S v1.6.0 (75 atoms): 491 s on 8 vCPUs (AMD EPYC).", "search for a cluster's structures on the learned potential PET-OMat-S v1.0.0 (75 atoms): 313 s on 8 vCPUs (AMD EPYC).", "r²SCAN+rVV10 points of a first look at a cluster, in the DFT code, 11 runs (75 atoms): 14 to 21 s each on one H100.", "r²SCAN+rVV10 points of a first look at a cluster (first steps chosen on PET-MAD-S v1.6.0, corrected to them), in the DFT code, 5 runs (75 atoms): 21 to 27 s each on one H100.", "r²SCAN+rVV10 points of a first look at a cluster (first steps chosen on PET-OMat-S v1.0.0, corrected to them), in the DFT code, 4 runs (75 atoms): 20 to 24 s each on one H100.", "r²SCAN+rVV10 points that relax a cluster (first steps chosen on PET-MAD-S v1.6.0, corrected to them), in the DFT code (75 atoms): 30 s on one H100.", "r²SCAN+rVV10 points that relax a cluster, in the DFT code, 4 runs (75 atoms): 13 to 20 s each on one H100.", "r²SCAN+rVV10 points that relax a cluster (first steps chosen on PET-OMat-S v1.0.0, corrected to them), in the DFT code (75 atoms): 20 s on one H100.", "r²SCAN+rVV10 points that relax a cluster, with the search for lower states, in the DFT code, 3 runs (75 atoms): 32 to 44 s each on one H100.", "r²SCAN+rVV10 points that relax a cluster, with the search for lower states (first steps chosen on PET-MAD-S v1.6.0, corrected to them), in the DFT code (75 atoms): 53 s on one H100.", "PBEsol points that relax a cluster, with the search for lower states, in the DFT code, 2 runs (75 atoms): 22 to 34 s each on one H100.", "rev-vdW-DF2 points that relax a cluster, with the search for lower states, in the DFT code, 2 runs (75 atoms): 23 to 32 s each on one H100.", "r²SCAN+rVV10 single points of a cluster lifted off its slab, with the search for lower states, in the DFT code, 2 runs (3 atoms): 16 to 17 s each on one H100."]}